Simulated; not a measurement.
{"formula": "LaCoAsN", "space_group": "P4/nmm", "property": "Bader charges", "method": {"name": "r²SCAN, with Bader's analysis of the density", "program": "our DFT code", "known_error": "In our tests on over 100 crystals, our DFT code's and VASP's mean charges of an element differed by 0.01 e in the median, and by about 0.3 e at most, in perchlorates, where our DFT code's match a calculation with all the electrons."}, "notes": ["A Bader charge is not an oxidation state: in a salt it's usually smaller, and in an alloy it also counts how the atoms share the space.", "Our own script averages the atoms' charges, and gives any maximum of the density on a bond between two like atoms of a non-metal or metalloid to those atoms.", "Electrons between the atoms, as in an electride, count as an atom's unless the density has a maximum there.", "The remaining notes are on the crystal's structure and ground state.", "r²SCAN can give a metal moments that are too large, or that the real one lacks, and can choose the wrong order."], "caution": "The crystal's structure or ground state is in some doubt; see the notes after the results.", "structure": {"origin_choice": 2, "cell": {"a": 3.882, "c": 8.372}, "sites": [["La", "2c", 0.25, 0.25, 0.3384], ["Co", "2a", 0.75, 0.25, 0], ["As", "2c", 0.25, 0.25, 0.8564], ["N", "2c", 0.25, 0.25, 0.6277]], "relaxed_in": "r²SCAN", "starting_structure": "a guess, made by putting other elements into another crystal's structure, and relaxing or resizing it with learned potentials"}, "values": {"mean_charges_e": {"La": 1.78, "Co": -0.02, "As": -0.11, "N": -1.65}, "mean_basin_volumes_Å3": {"La": 19.8, "Co": 12.4, "As": 16.0, "N": 15.0}}, "ground_state": {"method": "r²SCAN", "program": "our DFT code", "energy_above_hull_meV_per_atom": 0, "magnetic_order": "ferromagnetic", "kind_of_order_is_decided_in_this_method": false}, "notes_on_the_results": {"notes": ["The remaining notes are on the crystal's structure and ground state.", "The magnetic order is undecided, since the lowest states are too close to rank with confidence."]}, "run_times": {"this_property": ["Our DFT code, r²SCAN single point with Bader charges (8 atoms, 800 k-points, spin-polarised): 74 s on 4 vCPUs (AMD EPYC)."]}}